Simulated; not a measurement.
{"material": "amorphous Ge₃₅Si₂₀S₄₅", "family": "chalcogenide glasses", "design": {"Ge": 35, "As": 0, "Sb": 0, "Si": 20, "Ga": 0, "chalcogens": {"S": 100}}, "nominal_atomic_percent": {"Ge": 35, "Si": 20, "S": 45.0}, "method": "One small cell of this glass, which a learned potential quenched from the melt. r²SCAN-D3 in the DFT code relaxed the atoms without spin, in a cell whose volume the potential had set, and HSE06 was run on the result. A gap lies between a cell's highest filled and lowest empty levels at Γ. The gap without tail states leaves about four orbitals per hundred atoms out of each band. The formation energy is from the elements' crystals, with no correction. The quench is many orders of magnitude faster than any real melt's, and the glass has no hydrogen or pores, so a deposited film may be denser or lighter. This composition may crystallise or unmix when it is really melted. In tests r²SCAN-D3 lowered the potential's resting cells by 20 to 75 meV/atom, so the potential's structures are approximate.", "check_against_measurements": "None of these values has been checked against measurements.", "atoms_in_the_cell": {"Ge": 28, "S": 36, "Si": 16}, "shows_crystalline_order": false, "formation_energy_ev_per_atom": -0.226, "r2scan_gap_ev": 0.478, "r2scan_gap_without_tail_states_ev": 1.617, "hse06_gap_ev": 0.762, "hse06_gap_without_tail_states_ev": 2.026, "relaxation": {"converged": true, "steps": 16, "energy_change_ev": -2.858, "largest_force_left_ev_per_angstrom": 0.032}, "structure_from_the_learned_potential": {"cubic_cell_side_angstrom": 13.078, "positions_angstrom": {"Ge": [[3.507, 6.674, 11.448], [7.302, 10.216, 8.546], [9.418, 6.425, 9.641], [2.58, 0.58, 2.429], [2.694, 3.734, 8.579], [6.972, 12.394, 9.817], [4.544, 3.874, 6.958], [7.303, 5.098, 9.972], [0.904, 2.94, 7.062], [2.606, 7.578, 7.698], [6.209, 7.046, 7.034], [6.928, 8.636, 5.177], [5.513, 11.894, 4.426], [5.95, 6.994, 11.008], [6.841, 4.677, 7.557], [9.244, 8.643, 8.431], [7.365, 0.267, 3.347], [2.207, 2.442, 10.641], [1.104, 9.062, 6.319], [1.014, 4.037, 4.76], [0.9, 0.411, 7.342], [11.675, 9.289, 8.515], [4.045, 6.223, 6.209], [0.945, 0.441, 9.895], [11.786, 3.437, 8.087], [2.161, 5.957, 9.503], [10.343, 5.396, 7.507], [10.148, 7.03, 2.275]], "S": [[11.7, 12.94, 7.084], [3.836, 9.227, 8.731], [3.035, 9.877, 5.226], [7.93, 6.461, 2.107], [10.386, 0.816, 10.309], [2.789, 2.788, 3.769], [12.078, 2.527, 3.772], [8.002, 3.773, 4.582], [9.518, 3.37, 1.433], [0.809, 7.556, 4.533], [10.962, 13.066, 1.65], [4.008, 1.712, 11.806], [12.287, 6.739, 7.864], [11.671, 9.095, 10.839], [8.681, 10.4, 2.516], [7.657, 3.027, 10.999], [9.232, 0.015, 4.652], [5.75, 11.839, 11.664], [6.129, 3.503, 1.977], [12.36, 3.95, 10.233], [0.855, 12.704, 3.723], [12.606, 4.666, 0.87], [2.918, 9.174, 1.992], [2.458, 8.69, 11.796], [13.004, 8.171, 1.12], [9.248, 8.384, 5.49], [11.575, 10.429, 3.925], [2.773, 5.923, 0.434], [6.676, 10.711, 6.346], [2.456, 11.932, 10.569], [5.149, 0.27, 8.803], [0.948, 1.517, 1.036], [4.182, 0.256, 5.716], [8.642, 1.652, 7.738], [10.999, 5.586, 3.813], [4.104, 6.675, 3.961]], "Si": [[7.982, 4.399, 2.517], [8.347, 1.355, 9.853], [4.28, 13.006, 10.7], [11.269, 7.024, 11.174], [1.981, 7.863, 0.581], [5.76, 8.372, 9.003], [11.699, 6.586, 0.408], [10.724, 1.317, 8.251], [12.887, 5.978, 9.834], [12.728, 0.839, 2.525], [6.452, 2.458, 3.835], [9.972, 9.062, 3.592], [4.429, 2.283, 5.116], [2.696, 8.265, 3.907], [11.274, 4.043, 2.432], [10.137, 11.837, 3.215]]}}, "structure_relaxed_by_dft": {"cubic_cell_side_angstrom": 13.078, "positions_angstrom": {"Ge": [[3.552, 6.658, 11.371], [7.345, 10.136, 9.012], [9.414, 6.1, 9.828], [2.677, 0.504, 2.559], [2.469, 3.915, 8.176], [6.808, 12.434, 10.124], [4.466, 4.124, 6.762], [7.258, 4.931, 10.068], [0.706, 2.844, 6.736], [2.607, 7.912, 7.731], [6.345, 7.273, 7.007], [7.023, 8.912, 5.216], [5.484, 11.946, 5.217], [6.054, 6.852, 11.222], [6.714, 4.916, 7.645], [9.437, 8.563, 9.025], [7.022, 13.055, 3.154], [2.112, 2.29, 9.952], [1.547, 9.934, 6.465], [0.912, 3.951, 4.462], [0.683, 0.351, 7.419], [11.736, 8.835, 8.053], [4.109, 6.55, 6.22], [0.818, 0.135, 9.977], [11.728, 3.273, 8.054], [2.16, 6.072, 9.378], [10.154, 5.219, 7.605], [10.177, 6.973, 2.225]], "S": [[11.535, 12.774, 7.119], [4.01, 9.295, 8.867], [3.796, 10.102, 5.295], [7.965, 6.385, 2.05], [10.294, 0.744, 10.381], [2.873, 2.829, 3.601], [12.118, 2.452, 3.588], [7.915, 3.704, 4.614], [9.473, 3.285, 1.415], [1.007, 8.541, 4.668], [11.162, 12.832, 1.452], [3.684, 2.224, 11.545], [12.216, 6.452, 7.761], [11.296, 8.92, 10.57], [8.733, 10.303, 2.235], [7.355, 2.842, 11.025], [9.054, 0.097, 4.214], [5.724, 12.406, 12.135], [6.123, 3.399, 1.934], [12.662, 3.674, 10.156], [0.876, 12.762, 3.87], [12.61, 4.555, 0.745], [3.111, 9.297, 1.838], [2.493, 8.659, 11.7], [0.044, 8.078, 1.191], [9.25, 8.227, 5.304], [11.496, 10.445, 3.945], [2.834, 5.895, 0.345], [7.153, 10.833, 6.766], [2.384, 12.061, 11.093], [4.986, 0.104, 9.011], [1.111, 1.279, 0.952], [3.926, 0.45, 5.935], [8.498, 1.524, 7.764], [10.998, 5.516, 3.747], [4.009, 6.814, 3.963]], "Si": [[7.949, 4.314, 2.539], [8.271, 1.292, 9.883], [4.145, 0.184, 10.976], [11.307, 6.81, 11.174], [2.095, 7.875, 0.541], [5.836, 8.237, 9.143], [11.817, 6.544, 0.435], [10.587, 1.181, 8.291], [12.928, 5.815, 9.781], [12.833, 0.684, 2.407], [6.425, 2.318, 3.813], [9.951, 9.042, 3.494], [4.399, 2.375, 5.077], [2.959, 8.651, 3.868], [11.261, 3.99, 2.309], [10.105, 11.775, 3.011]]}}, "run_times": ["a learned potential's quench at 0.5 K/ps in LAMMPS, 4 melts to a run, 4 runs (400 atoms): 5,236 to 5,360 s each on 4 vCPUs (AMD EPYC).", "a learned potential's quench of 6 small cells in LAMMPS (80 atoms): 155 s on 4 vCPUs (AMD EPYC).", "r²SCAN-D3 relaxation, 6 runs (80 atoms): 80 to 170 s each on 16 vCPUs (AMD EPYC, Intel Xeon).", "r²SCAN-D3 single point, 6 runs (80 atoms): 8 to 28 s each on 16 vCPUs (AMD EPYC, Intel Xeon).", "HSE06 single point, 6 runs (80 atoms): 16 to 38 s each on 16 vCPUs (AMD EPYC)."]}